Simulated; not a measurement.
{"formula": "RaEuHfZrO6", "space_group": "F-43m", "property": "magnetic ground state among collinear orders", "method": {"name": "r²SCAN", "program": "dft", "known_error": "On compounds whose moments are Eu's in our tests, it told rightly whether a magnet has a net moment or is an antiferromagnet in 40 of 65, gave a net moment to 25 of the 51 antiferromagnets, and gave moments to all 6 that have no magnetic order."}, "notes": ["The moments are spins alone, and a site's is that within a sphere whose radius is about 0.4 of its atom's shortest bond.", "The values with spin–orbit coupling rest on a further run, with no atom moved and the spins started along c. All the others leave it out.", "Nearly all the compounds of Ra from which the hull is built are copies of like elements' compounds, so a missing competing phase is likelier than usual.", "r²SCAN can make the volume of a compound of divalent Eu 5% too small.", "r²SCAN puts europium's filled 4f states too high, so the real gap may be much wider than r²SCAN's.", "With spin–orbit coupling a gap in r²SCAN is usually too narrow, so it needn't be nearer the real one than the gap without."], "caution": "Some of these results are doubtful; see the notes after them.", "structure": {"cell": {"a": 8.364}, "sites": [["Ra", "4a", 0, 0, 0], ["Eu", "4b", 0.5, 0.5, 0.5], ["Hf", "4c", 0.25, 0.25, 0.25], ["Zr", "4d", 0.75, 0.75, 0.75], ["O", "24g", 0.0009, 0.25, 0.25]], "relaxed_in": "r²SCAN", "starting_structure": "a guess, made by putting other elements into another crystal's structure, with its cell estimated from like compounds, by learned potentials and a fit to DFT's volumes"}, "values": {"magnetic_order": "ferromagnetic", "kind_of_order_is_decided_in_this_method": true, "net_moment_μB_per_formula_unit": 7.0, "magnetisation_T": 0.56, "site_moments_μB": {"Eu": 6.89}, "with_spin_orbit": {"sizes_of_spin_moments_μB": {"Eu": 6.86}, "net_spin_moment_μB_per_formula_unit": 6.98}, "without_it_on_the_same_k_points": {"sizes_of_spin_moments_μB": {"Eu": 6.89}, "net_spin_moment_μB_per_formula_unit": 7.0}, "list_of_orders": [{"order": "parallel spins", "energy_meV_per_magnetic_atom": 0}, {"order": "spins opposed in half of the Eu–Eu pairs at 5.91 Å", "energy_meV_per_magnetic_atom": 1.4}, {"order": "spins opposed in 2/3 of the Eu–Eu pairs at 5.91 Å", "energy_meV_per_magnetic_atom": 2.0}]}, "ground_state": {"method": "r²SCAN", "program": "dft", "energy_above_hull_meV_per_atom": 45}, "notes_on_the_results": {"notes": ["By their coarse meshes of k-points, the list's energies can be several meV off.", "The pairs that O bridges at over 140° are Eu–O–Eu at 5.91 Å (180°).", "This is the lowest state found from three collinear starts. The list's distances and energies, per Eu, are from rougher runs with fewer k-points, on the structure relaxed from parallel spins. With the full k-points, and relaxed only where that promised a gain, the best other state lies 1.4 meV per Eu higher."]}}